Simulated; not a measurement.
{"material": "P6₃/mmc Tb(0001) on P4/mmm K₂PtCl₄(111)", "family": "metals on semiconductors and insulators", "design": {"substrate": "K2PtCl4", "film": "Tb", "fit": 1}, "method": "One abrupt interface between two stoichiometric slabs in vacuum, at 0 K, with the film strained to the substrate. Indices are on the axes of each space group's standard setting. Each crystal was relaxed beforehand in r²SCAN+rVV10 in VASP. The learned potential PET-MAD ranked its faces and endings, and with D3 chose the arrangement, and but for magnetic metals and some other magnets set the film's thinning and inner displacements and each slab's far face, which DFT holds as they are. r²SCAN+rVV10 in our DFT code (PAW, 480 eV, dipole correction) relaxed up to 6 Å on each side of the interface, and the same atoms of each slab alone, for up to three pairs of endings. The values are those of the pair with the highest work of separation less the cost of its two cuts, which is the potential's less what the bare slabs gain in DFT. Band edges are those of the unstrained bulk crystals in HSE06, plus any spin–orbit shift from r²SCAN in VASP, lined up by the atoms' potentials in each slab's middle, and followed to the interface along any field there.", "check_against_measurements": {"summary": "The barriers were compared with published measurements on 249 pairs, whatever face was measured and with a pair's two barriers related by its measured gap, and were 0.45 eV off for electrons and 0.53 for holes (root mean square), with the largest misses on wide gaps. Their differences between two substrates under one metal beat predicting none, though for electrons only narrowly without the gaps of over 5 eV, but those between two metals on one substrate didn't: they were 0.44 eV off against 0.38, though 70% of those measured at 0.2 eV or more had the right sign. The works were compared with those of 62 pairs, mostly from liquid drops on ceramics or glass and then raised by 28% (the median by which the solid metals' calculated surface energies exceed their liquids' measured surface tensions), and were 0.76 J/m² too high on average, most of all on nitrides, SiC and diamond, and their differences were worse than predicting none (1.04 against 0.54 J/m²). The dipole is unchecked. Where two metals' barriers were calculated to differ by 0.65 eV or more, the measured difference was typically a third of that, so a ranking of metals is the calculation's, and may not hold in real contacts. The 25 electron barriers that were calculated at 0.6 eV or less, with 1.5 eV or more for holes, were 0.5 eV too low on average. About a fifth of the library was added after this comparison: most of its magnets, ordered alloys and semimetals, every crystal of over 24 atoms, and those with Pr, Nd or a noble gas. Eleven electron barriers with those metals, seven of them Cr's, were then 0.77 eV off, or 0.43 without Cr on BN, which was 2.2 eV too low. Three more were stopped unfinished.", "properties": {"electron barrier": {"bar": "missed, with an error in a change of substrate of 0.63 eV, against a bar of 0.40 and 1.31 for predicting no change", "least_change_taken_as_resolved": "0.65 eV"}, "hole barrier": {"bar": "missed, with an error in a change of substrate of 0.80 eV, against a bar of 0.40 and 1.71 for predicting no change", "least_change_taken_as_resolved": "0.8 eV"}}, "failed": {"a barrier's change between two metals on one substrate": "an error of 0.44 eV, against a bar of 0.40 and 0.38 for predicting no change", "work of separation": "an error in a change of 1.04 J/m², against a bar of 0.45 and 0.54 for predicting no change"}}, "known_limit": "Against measurements of liquid metals on crystals with a gap, this method's works of separation did worse than predicting no change. They are those of ideal, clean faces, and can be many times the measured ones, above all on diamond, SiC and nitrides. Where our DFT code holds a lanthanide's 4f shell in the core, it uses pslibrary's PAW files with an added f projector. That projector was set by agreement with VASP, so a repeat in VASP isn't wholly independent.", "warnings": ["The 4f electrons of Tb are held in the core, as for a trivalent atom, by pslibrary's PAW files with an added f projector that was set by agreement with VASP.", "Nothing tests how far the two crystals would react in time, or whether this interface could be grown. Other faces, endings or oxygen contents can give very different values."], "caution": "Some of these results are doubtful; see the notes after them.", "substrate": {"formula": "K2PtCl4", "space_group": "P4/mmm", "lattice_lengths_A": [6.973, 6.973, 4.049], "face": "(111)", "cells_in_the_ending": 1, "outer_planes_before_relaxing": "Cl, K₂PtCl₂ at 1.5 Å, Cl₂ at 3.0 Å (the cut goes through a plane of Cl₂, and leaves it partly filled, with Cl)", "on_the_relaxed_bare_face": "each element's outermost atom lies at a depth of 0.0 Å for Cl, 1.4 Å for Pt and 1.5 Å for K", "hse06_gap_eV": 3.07, "r2scan_rvv10_gap_without_spin_orbit_coupling_eV": 2.06, "spin_orbit_coupling_included": true, "bare_ionisation_energy_eV": 6.38, "bare_electron_affinity_eV": 3.31}, "film": {"formula": "Tb", "space_group": "P6_3/mmc", "lattice_lengths_A": [3.636, 3.636, 5.632], "face": "(0001)", "cells_in_the_ending": 1, "outer_planes_before_relaxing": "Tb, Tb at 2.8 Å", "note": "The lattice lengths are the unstrained crystal's, and the bare levels the strained film's.", "bare_work_function_eV": 3.35}, "fit": "11 cells of Tb(0001) on 2 of K₂PtCl₄(111), with [5-4-10] along [1-10], in 125.8 Å² and 139 atoms; the film is strained by +3.7% and −3.7% in the plane and +0.1% along its normal", "values": {"electron_barrier_eV": 0.53, "hole_barrier_eV": 2.54, "work_of_separation_J_per_m2": 2.45, "shortest_distance_across_A": 2.67, "interface_dipole_eV": -0.49}, "standard_errors": {"electron_barrier_eV": 0.2, "hole_barrier_eV": 0.2, "interface_dipole_eV": 0.2}, "definitions": {"electron_barrier_eV": "The substrate's conduction edge less the Fermi level.", "hole_barrier_eV": "The Fermi level less the substrate's valence edge.", "work_of_separation_J_per_m2": "The energy to part the interface into two relaxed slabs, with the film still strained.", "shortest_distance_across_A": "The shortest distance between an atom of the substrate and one of the film.", "interface_dipole_eV": "How far joining raises the film's levels against the substrate's, from where a common vacuum level puts them.", "standard_errors": "Rough allowances for tied endings, a field in a slab, charge in r²SCAN's bands or a semimetal's gap on the k-mesh. They aren't statistical, and leave out the method's own error."}, "search": ["the learned potential PET-MAD, with D3's dispersion, relaxed 32 placings, and has a work of separation of 2.54 J/m² for this one", "K₂PtCl₄ ends, before relaxing and in one cell of its face, in Cl, K₂PtCl₂ at 1.5 Å, Cl₂ at 3.0 Å (the cut goes through a plane of Cl₂, and leaves it partly filled, with Cl)", "Tb ends, before relaxing and in one cell of its face, in Tb, Tb at 2.8 Å", "the potential has no spin, and was given Y in place of Tb"], "other_endings": [], "bonding": "shortest distance across 2.67 Å (Tb–Pt, the film's atom first); contacts within 1.17 times their covalent radii and 0.7 Å of both atoms' shortest: Tb–Pt 5.6 per nm² at 2.67–3.11 Å, Tb–Cl 14.3 per nm² at 2.73–2.96 Å", "structure": {"cell_A": [[6.03, 7.802, 0.0], [-10.096, 7.802, 0.0], [0.0, 0.0, 46.08]], "symbols": "Cl K K Pt Cl Cl Cl Cl K K Pt Cl Cl Cl Cl K K Pt Cl Cl Cl Cl K K Pt Cl Cl Cl Cl K K Pt Cl Cl Cl Cl K K Pt Cl Cl Cl Cl K K Pt Cl Cl Cl Cl K K Pt Cl Cl Cl Cl K K Pt Cl Cl Cl Cl K K Pt Cl Cl Cl Cl K K Pt Cl Cl Cl Cl K K Pt Cl Cl Cl Tb Tb Tb Tb Tb Tb Tb Tb Tb Tb Tb Tb Tb Tb Tb Tb Tb Tb Tb Tb Tb Tb Tb Tb Tb Tb Tb Tb Tb Tb Tb Tb Tb Tb Tb Tb Tb Tb Tb Tb Tb Tb Tb Tb Tb Tb Tb Tb Tb Tb Tb Tb Tb Tb Tb", "substrate_atoms": 84, "positions_from_the_learned_potential_A": [[-3.41, 8.86, 7.04], [2.18, 7.81, 8.52], [-0.98, 3.72, 8.52], [-1.96, 7.74, 8.46], [-8.59, 9.56, 8.44], [-5.4, 13.7, 8.45], [-0.47, 6.59, 9.82], [-5.44, 10.43, 10.19], [-8.05, 9.29, 11.6], [-5.0, 13.24, 11.61], [-4.01, 9.33, 11.63], [-0.55, 3.36, 11.62], [2.64, 7.49, 11.62], [-2.58, 8.23, 13.08], [2.65, 4.18, 13.27], [0.03, 3.09, 14.74], [3.05, 6.99, 14.74], [-6.03, 10.89, 14.74], [-4.61, 12.72, 14.74], [-7.44, 9.06, 14.74], [-4.61, 9.8, 16.21], [0.62, 5.75, 16.4], [-4.03, 12.46, 17.87], [-7.05, 8.56, 17.87], [2.03, 4.66, 17.87], [3.45, 6.49, 17.87], [0.62, 2.83, 17.87], [-6.65, 11.37, 19.34], [-1.42, 7.32, 19.53], [3.93, 6.31, 20.82], [0.93, 2.37, 20.88], [-0.06, 6.25, 21.1], [-6.69, 8.14, 21.13], [-3.49, 12.24, 20.98], [1.37, 5.12, 22.6], [-2.94, 9.31, 23.69], [2.11, 7.78, 24.04], [-1.16, 3.87, 24.02], [-1.2, 0.99, 25.9], [-7.81, 9.38, 25.82], [3.37, 5.15, 25.8], [-0.3, 6.61, 25.85], [4.66, 8.86, 7.04], [-5.88, 7.81, 8.52], [-3.01, 11.52, 8.52], [-3.99, 15.55, 8.46], [-0.53, 9.56, 8.44], [-3.36, 5.9, 8.45], [-2.5, 14.4, 9.82], [2.62, 10.43, 10.19], [0.02, 9.29, 11.6], [-2.96, 5.44, 11.61], [4.05, 9.33, 11.63], [-2.59, 11.16, 11.62], [-5.42, 7.49, 11.62], [5.48, 8.23, 13.08], [-5.41, 4.18, 13.27], [-2.0, 10.89, 14.74], [-5.01, 6.99, 14.74], [-4.0, 3.09, 14.74], [-2.58, 4.92, 14.74], [0.62, 9.06, 14.74], [3.45, 9.8, 16.21], [-1.42, 13.56, 16.4], [-2.0, 4.66, 17.87], [1.02, 8.56, 17.87], [-0.0, 12.46, 17.87], [-4.61, 6.49, 17.87], [-1.42, 10.63, 17.87], [-4.61, 3.57, 19.34], [-9.48, 7.32, 19.53], [-4.15, 6.23, 20.79], [-1.1, 10.21, 20.95], [-8.08, 6.27, 21.05], [1.34, 8.11, 21.12], [-1.53, 4.43, 21.09], [-6.65, 5.16, 22.56], [4.97, 8.59, 23.19], [-5.67, 7.82, 24.04], [-3.53, 12.43, 23.93], [-3.65, 9.86, 26.14], [0.91, 10.19, 25.84], [-3.76, 5.88, 25.91], [-1.31, 13.2, 25.98], [-5.37, 4.49, 39.04], [-5.57, 6.57, 36.31], [-5.34, 4.48, 33.45], [-5.62, 6.55, 30.59], [-5.35, 4.47, 27.76], [-1.89, 5.2, 39.04], [-2.09, 7.28, 36.31], [-1.86, 5.19, 33.45], [-2.07, 7.27, 30.55], [-1.84, 5.21, 27.83], [-0.61, 8.75, 39.04], [-0.82, 10.83, 36.31], [-0.58, 8.74, 33.45], [-0.83, 10.82, 30.56], [-0.79, 8.81, 27.57], [0.32, 2.36, 39.04], [0.11, 4.44, 36.31], [0.35, 2.36, 33.45], [0.1, 4.43, 30.56], [0.33, 2.28, 27.75], [1.59, 5.91, 39.04], [1.39, 7.99, 36.31], [1.62, 5.9, 33.45], [1.35, 8.01, 30.45], [1.55, 5.87, 27.79], [2.87, 9.46, 39.04], [-3.37, 3.73, 36.31], [2.9, 9.45, 33.45], [-3.37, 3.74, 30.54], [2.89, 9.49, 27.69], [-7.57, 7.33, 39.04], [-7.78, 9.41, 36.31], [-7.54, 7.32, 33.45], [-7.75, 9.46, 30.55], [-7.58, 7.38, 27.83], [-6.3, 10.87, 39.04], [3.59, 5.15, 36.31], [-6.27, 10.87, 33.45], [3.61, 5.13, 30.52], [-6.05, 10.78, 27.46], [5.07, 6.62, 39.04], [4.87, 8.7, 36.31], [5.1, 6.61, 33.45], [4.85, 8.7, 30.66], [4.94, 6.7, 27.66], [-4.09, 8.04, 39.04], [-4.3, 10.12, 36.31], [-4.06, 8.03, 33.45], [-4.33, 10.1, 30.69], [-4.08, 7.89, 27.91], [-2.82, 11.58, 39.04], [-3.02, 13.66, 36.31], [-2.79, 11.58, 33.45], [-3.07, 13.74, 30.58], [-2.76, 11.69, 27.92]], "relaxed_positions_A": [[-3.41, 8.86, 7.04], [2.18, 7.81, 8.52], [-0.98, 3.72, 8.52], [-1.96, 7.74, 8.46], [-8.59, 9.56, 8.44], [-5.4, 13.7, 8.45], [-0.47, 6.59, 9.82], [-5.44, 10.43, 10.19], [-8.05, 9.29, 11.6], [-5.0, 13.24, 11.61], [-4.01, 9.33, 11.63], [-0.55, 3.36, 11.62], [2.64, 7.49, 11.62], [-2.58, 8.23, 13.08], [2.65, 4.18, 13.27], [0.03, 3.09, 14.74], [3.05, 6.99, 14.74], [-6.03, 10.89, 14.74], [-4.61, 12.72, 14.74], [-7.44, 9.06, 14.74], [-4.61, 9.8, 16.21], [0.62, 5.75, 16.4], [-4.03, 12.46, 17.87], [-7.05, 8.56, 17.87], [2.03, 4.66, 17.87], [3.45, 6.49, 17.87], [0.62, 2.83, 17.87], [-6.65, 11.37, 19.34], [-1.42, 7.32, 19.53], [3.99, 6.34, 20.89], [0.93, 2.29, 20.95], [-0.01, 6.21, 21.05], [-6.63, 8.13, 21.1], [-3.47, 12.21, 20.95], [1.44, 5.07, 22.53], [-3.0, 9.26, 23.57], [2.14, 7.77, 24.02], [-1.05, 3.79, 24.02], [-1.15, 0.96, 25.99], [-7.87, 9.47, 25.72], [3.31, 5.18, 25.72], [-0.3, 6.61, 25.79], [4.66, 8.86, 7.04], [-5.88, 7.81, 8.52], [-3.01, 11.52, 8.52], [-3.99, 15.55, 8.46], [-0.53, 9.56, 8.44], [-3.36, 5.9, 8.45], [-2.5, 14.4, 9.82], [2.62, 10.43, 10.19], [0.02, 9.29, 11.6], [-2.96, 5.44, 11.61], [4.05, 9.33, 11.63], [-2.59, 11.16, 11.62], [-5.42, 7.49, 11.62], [5.48, 8.23, 13.08], [-5.41, 4.18, 13.27], [-2.0, 10.89, 14.74], [-5.01, 6.99, 14.74], [-4.0, 3.09, 14.74], [-2.58, 4.92, 14.74], [0.62, 9.06, 14.74], [3.45, 9.8, 16.21], [-1.42, 13.56, 16.4], [-2.0, 4.66, 17.87], [1.02, 8.56, 17.87], [0.0, 12.46, 17.87], [-4.61, 6.49, 17.87], [-1.42, 10.63, 17.87], [-4.61, 3.57, 19.34], [-9.48, 7.32, 19.53], [-4.08, 6.25, 20.86], [-1.12, 10.13, 21.04], [-8.03, 6.24, 21.01], [1.39, 8.1, 21.06], [-1.49, 4.38, 21.05], [-6.58, 5.12, 22.51], [4.99, 8.56, 23.1], [-5.69, 7.81, 24.07], [-3.45, 12.36, 23.93], [-3.59, 9.83, 26.2], [0.9, 10.19, 25.77], [-3.8, 5.89, 25.94], [-1.34, 13.24, 25.97], [-5.34, 4.5, 38.95], [-5.55, 6.58, 36.22], [-5.31, 4.49, 33.36], [-5.61, 6.5, 30.59], [-5.4, 4.49, 27.78], [-1.86, 5.2, 38.95], [-2.07, 7.29, 36.22], [-1.83, 5.2, 33.36], [-2.02, 7.24, 30.51], [-1.85, 5.17, 27.81], [-0.59, 8.75, 38.95], [-0.79, 10.83, 36.22], [-0.56, 8.74, 33.36], [-0.79, 10.79, 30.52], [-0.92, 8.86, 27.46], [0.35, 2.37, 38.95], [0.14, 4.45, 36.22], [0.37, 2.36, 33.36], [0.14, 4.43, 30.61], [0.3, 2.33, 27.84], [1.62, 5.91, 38.95], [1.41, 8.0, 36.22], [1.65, 5.91, 33.36], [1.41, 8.0, 30.39], [1.53, 5.87, 27.77], [2.9, 9.46, 38.95], [-3.34, 3.74, 36.22], [2.92, 9.45, 33.36], [-3.32, 3.71, 30.5], [2.84, 9.49, 27.63], [-7.55, 7.33, 38.95], [-7.75, 9.41, 36.22], [-7.52, 7.33, 33.36], [-7.68, 9.48, 30.49], [-7.65, 7.44, 27.8], [-6.27, 10.88, 38.95], [3.62, 5.16, 36.22], [-6.24, 10.87, 33.36], [3.66, 5.08, 30.46], [-6.08, 10.79, 27.34], [5.1, 6.62, 38.95], [4.89, 8.7, 36.22], [5.13, 6.62, 33.36], [4.87, 8.68, 30.67], [4.92, 6.66, 27.72], [-4.07, 8.04, 38.95], [-4.27, 10.12, 36.22], [-4.04, 8.04, 33.36], [-4.28, 10.09, 30.73], [-4.15, 7.92, 27.99], [-2.79, 11.59, 38.95], [-3.0, 13.67, 36.22], [-2.76, 11.58, 33.36], [-3.02, 13.74, 30.58], [-2.84, 11.72, 27.97]], "largest_force_eV_per_A": 0.043}, "notes_on_the_results": {"warnings": ["K₂PtCl₄'s bare levels, and so the dipole, are those of its partly filled plane, and may be far from a real surface's. So may the line-up, where the crystals hardly bond.", "The Fermi level has reached r²SCAN's own conduction band, whose carriers hold it back, so the barriers are less sure. The edges are read just behind the relaxed atoms.", "The joined cell has rearranged, moving an atom of Pt in K₂PtCl₄ by 3.3 Å, and another search could end elsewhere.", "The crystals have begun to react or mix, and the values include that. These atoms have lost at least half of their shortest bonds to their own crystal, and are bonded to the other: 2 Pt of K₂PtCl₄ (from Cl to Tb) and 6 Cl of K₂PtCl₄ (from Pt to Tb)."]}, "run_times": ["structure search with the learned potential PET-MAD and D3 (139 atoms): 228 s on 16 vCPUs (AMD EPYC).", "r²SCAN+rVV10 potentials and edges of a bulk crystal in our DFT code (7 atoms): 5 s on 16 vCPUs (AMD EPYC).", "HSE06 band edges of a bulk crystal in our DFT code (7 atoms): 10 s on 16 vCPUs (Intel Xeon).", "r²SCAN+rVV10 relaxation of a slab in our DFT code, 3 runs (55 to 139 atoms): 62 to 839 s each on 16 vCPUs (Intel Xeon).", "r²SCAN+rVV10 single point of a slab in our DFT code (139 atoms): 343 s on 60 vCPUs (Intel Xeon).", "r²SCAN+rVV10 single point of a slab in our DFT code, 2 runs (55 to 84 atoms): 212 to 279 s each on 16 vCPUs (Intel Xeon)."]}